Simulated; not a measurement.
{"formula": "AlNb2Te4", "space_group": "P2_1/c", "property": "Bader charges", "method": {"name": "r²SCAN+rVV10, with Bader's analysis of the density", "program": "our DFT code", "known_error": "In our tests on over 100 crystals, our DFT code's and VASP's mean charges of an element differed by 0.01 e in the median, and by about 0.3 e at most, in perchlorates, where our DFT code's match a calculation with all the electrons."}, "notes": ["A Bader charge is not an oxidation state: in a salt it's usually smaller, and in an alloy it also counts how the atoms share the space.", "Our own script averages the atoms' charges, and gives any maximum of the density on a bond between two like atoms of a non-metal or metalloid to those atoms.", "Electrons between the atoms, as in an electride, count as an atom's unless the density has a maximum there.", "The values leave out spin–orbit coupling."], "caution": "The crystal's structure or ground state is in some doubt; see the notes after the results.", "values": {"mean_charges_e": {"Al": 1.16, "Nb": 0.97, "Te": -0.77}, "mean_basin_volumes_Å3": {"Al": 10.8, "Nb": 15.9, "Te": 35.9}}, "structure": {"cell": {"a": 6.488, "b": 8.158, "c": 14.783, "beta": 107.96}, "sites": [["Al", "4e", 0.25, 0.1244, 0.2493], ["Nb", "4e", 0.1465, 0.7148, 0.7495], ["Nb", "4e", 0.3529, 0.0364, 0.7506], ["Te", "4e", 0.0628, 0.014, 0.3797], ["Te", "4e", 0.1203, 0.5151, 0.3809], ["Te", "4e", 0.3799, 0.7332, 0.1198], ["Te", "4e", 0.4381, 0.2359, 0.1197]], "relaxed_in": "r²SCAN+rVV10", "starting_structure": "a guess, made by putting other elements into another crystal's structure, and relaxing or resizing it with learned potentials"}, "ground_state": {"method": "r²SCAN+rVV10", "program": "our DFT code", "energy_above_hull_meV_per_atom": 0, "magnetic_order": "ferromagnetic", "kind_of_order_is_decided_in_this_method": false}, "notes_on_the_results": {"notes": ["The remaining notes are on the crystal's structure and ground state.", "The magnetic order is undecided, since the lowest states are too close to rank with confidence. DFT often gives a metal weak moments that the real one lacks, so this one's may not be real."]}, "run_times": {"this_property": ["Our DFT code, r²SCAN+rVV10 single point with Bader charges (28 atoms, 120 k-points, spin-polarised): 4.4 min on 16 vCPUs (Intel Xeon)."]}}